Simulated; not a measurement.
{"material": "Pm-3m RuAl(100) on Fddd Sc₂Se₃(111)", "family": "metals on semiconductors and insulators", "design": {"substrate": "Sc2Se3", "film": "RuAl", "fit": 1}, "method": "One abrupt interface between two stoichiometric slabs in vacuum, at 0 K, with the film strained to the substrate. Indices are on the axes of each space group's standard setting. Each crystal was relaxed beforehand in r²SCAN+rVV10 in VASP. The learned potential PET-MAD ranked its faces and endings, and with D3 chose the arrangement, and but for magnetic metals and some other magnets set the film's thinning and inner displacements and each slab's far face, which DFT holds as they are. r²SCAN+rVV10 in our DFT code (PAW, 480 eV, dipole correction) relaxed up to 6 Å on each side of the interface, and the same atoms of each slab alone, for up to three pairs of endings. The values are those of the pair with the highest work of separation less the cost of its two cuts, which is the potential's less what the bare slabs gain in DFT. Band edges are those of the unstrained bulk crystals in HSE06, plus any spin–orbit shift from r²SCAN in VASP, lined up by the atoms' potentials in each slab's middle, and followed to the interface along any field there.", "check_against_measurements": {"summary": "The barriers were compared with published measurements on 249 pairs, whatever face was measured and with a pair's two barriers related by its measured gap, and were 0.45 eV off for electrons and 0.53 for holes (root mean square), with the largest misses on wide gaps. Their differences between two substrates under one metal beat predicting none, though for electrons only narrowly without the gaps of over 5 eV, but those between two metals on one substrate didn't: they were 0.44 eV off against 0.38, though 70% of those measured at 0.2 eV or more had the right sign. The works were compared with those of 62 pairs, mostly from liquid drops on ceramics or glass and then raised by 28% (the median by which the solid metals' calculated surface energies exceed their liquids' measured surface tensions), and were 0.76 J/m² too high on average, most of all on nitrides, SiC and diamond, and their differences were worse than predicting none (1.04 against 0.54 J/m²). The dipole is unchecked. Where two metals' barriers were calculated to differ by 0.65 eV or more, the measured difference was typically a third of that, so a ranking of metals is the calculation's, and may not hold in real contacts. The 25 electron barriers that were calculated at 0.6 eV or less, with 1.5 eV or more for holes, were 0.5 eV too low on average. About a fifth of the library was added after this comparison: most of its magnets, ordered alloys and semimetals, every crystal of over 24 atoms, and those with Pr, Nd or a noble gas. Eleven electron barriers with those metals, seven of them Cr's, were then 0.77 eV off, or 0.43 without Cr on BN, which was 2.2 eV too low. Three more were stopped unfinished.", "properties": {"electron barrier": {"bar": "missed, with an error in a change of substrate of 0.63 eV, against a bar of 0.40 and 1.31 for predicting no change", "least_change_taken_as_resolved": "0.65 eV"}, "hole barrier": {"bar": "missed, with an error in a change of substrate of 0.80 eV, against a bar of 0.40 and 1.71 for predicting no change", "least_change_taken_as_resolved": "0.8 eV"}}, "failed": {"a barrier's change between two metals on one substrate": "an error of 0.44 eV, against a bar of 0.40 and 0.38 for predicting no change", "work of separation": "an error in a change of 1.04 J/m², against a bar of 0.45 and 0.54 for predicting no change"}}, "known_limit": "Against measurements of liquid metals on crystals with a gap, this method's works of separation did worse than predicting no change. They are those of ideal, clean faces, and can be many times the measured ones, above all on diamond, SiC and nitrides. Our DFT code often warns that a k-mesh, which is shifted off Γ, lacks the crystal's symmetry. For 107 bulk crystals with that warning, the HSE06 gaps were within 0.1 eV of VASP's. Its effect on the slabs is untested.", "warnings": ["Nothing tests how far the two crystals would react in time, or whether this interface could be grown. Other faces, endings or oxygen contents can give very different values."], "caution": "Some of these results are doubtful; see the notes after them.", "substrate": {"formula": "Sc2Se3", "space_group": "Fddd", "lattice_lengths_A": [7.689, 10.84, 23.003], "face": "(111)", "cells_in_the_ending": 1, "outer_planes_before_relaxing": "Se, ScSe at 1.0 Å, Se at 1.5 Å, ScSe at 2.0 Å", "on_the_relaxed_bare_face": "each element's outermost atom lies at a depth of 0.0 Å for Se and 1.4 Å for Sc", "hse06_gap_eV": 1.25, "r2scan_rvv10_gap_without_spin_orbit_coupling_eV": 0.9, "spin_orbit_coupling_included": true, "bare_ionisation_energy_eV": 6.21, "bare_electron_affinity_eV": 4.96}, "film": {"formula": "RuAl", "space_group": "Pm-3m", "lattice_lengths_A": [2.979, 2.979, 2.979], "face": "(100)", "cells_in_the_ending": 1, "outer_planes_before_relaxing": "Ru, Al at 1.5 Å, Ru at 3.0 Å", "on_the_relaxed_bare_face": "each element's outermost atom lies at a depth of 0.0 Å for Ru and 1.5 Å for Al", "note": "The lattice lengths are the unstrained crystal's, and the bare levels the strained film's.", "bare_work_function_eV": 4.45}, "fit": "9 cells of RuAl(100) on 1 of Sc₂Se₃(111), with [012] along [1-10], in 79.2 Å² and 152 atoms; the film is strained by +1.4% and −2.2% in the plane and +0.6% along its normal", "values": {"electron_barrier_eV": 0.26, "hole_barrier_eV": 0.99, "work_of_separation_J_per_m2": 2.52, "shortest_distance_across_A": 2.4, "interface_dipole_eV": -0.77}, "standard_errors": {"electron_barrier_eV": 0.2, "hole_barrier_eV": 0.2, "interface_dipole_eV": 0.2}, "definitions": {"electron_barrier_eV": "The substrate's conduction edge less the Fermi level.", "hole_barrier_eV": "The Fermi level less the substrate's valence edge.", "work_of_separation_J_per_m2": "The energy to part the interface into two relaxed slabs, with the film still strained.", "shortest_distance_across_A": "The shortest distance between an atom of the substrate and one of the film.", "interface_dipole_eV": "How far joining raises the film's levels against the substrate's, from where a common vacuum level puts them.", "standard_errors": "Rough allowances for tied endings, a field in a slab, charge in r²SCAN's bands or a semimetal's gap on the k-mesh. They aren't statistical, and leave out the method's own error."}, "search": ["the learned potential PET-MAD, with D3's dispersion, relaxed 32 placings of 2 pairs of endings, and has a work of separation of 2.75 J/m² for this one", "Sc₂Se₃ ends, before relaxing and in one cell of its face, in Se, ScSe at 1.0 Å, Se at 1.5 Å, ScSe at 2.0 Å", "RuAl ends, before relaxing and in one cell of its face, in Ru, Al at 1.5 Å, Ru at 3.0 Å"], "other_endings": [], "bonding": "shortest distance across 2.40 Å (Ru–Se, the film's atom first); contacts within 1.17 times their covalent radii and 0.7 Å of both atoms' shortest: Ru–Se 20.2 per nm² at 2.40–2.83 Å, Ru–Sc 12.6 per nm² at 2.44–2.98 Å, Al–Se 1.3 per nm² at 2.75 Å", "structure": {"cell_A": [[6.645, 0.0, 0.0], [2.224, 11.922, 0.0], [0.0, 0.0, 50.4]], "symbols": "Se Sc Se Se Sc Se Sc Se Se Sc Sc Se Se Sc Se Sc Se Se Sc Se Se Sc Se Se Sc Se Sc Se Se Sc Sc Se Se Sc Se Sc Se Se Sc Se Se Sc Se Se Sc Se Sc Se Se Sc Sc Se Se Sc Se Sc Se Se Sc Se Se Sc Se Se Sc Se Sc Se Se Sc Sc Se Se Sc Se Sc Se Se Sc Se Al Ru Al Ru Al Ru Al Ru Al Ru Al Ru Al Ru Al Ru Al Ru Al Ru Al Ru Al Ru Al Ru Al Ru Al Ru Al Ru Al Ru Al Ru Al Ru Al Ru Al Ru Al Ru Al Ru Al Ru Al Ru Al Ru Al Ru Al Ru Al Ru Al Ru Al Ru Al Ru Al Ru Al Ru Al Ru Al Ru", "substrate_atoms": 80, "positions_from_the_learned_potential_A": [[8.21, 8.72, 7.6], [7.84, 6.74, 9.02], [0.13, 0.54, 8.73], [3.32, 2.43, 9.26], [8.05, 10.23, 9.67], [6.7, 4.42, 9.69], [2.16, 0.4, 10.37], [3.42, 6.23, 10.24], [6.7, 8.08, 10.88], [5.54, 2.01, 10.56], [2.31, 3.92, 11.19], [3.44, 9.91, 11.28], [6.73, 11.68, 11.59], [5.63, 5.76, 11.77], [1.06, 1.73, 12.28], [2.29, 7.62, 12.29], [4.5, 3.55, 12.7], [1.19, 5.36, 13.23], [2.24, 11.36, 13.24], [4.46, 7.18, 13.75], [7.84, 9.09, 14.24], [3.38, 4.92, 14.75], [4.48, 10.91, 14.77], [5.58, 0.8, 15.29], [3.38, 8.65, 15.76], [2.26, 2.71, 15.81], [6.7, 10.47, 16.26], [5.58, 4.53, 16.28], [2.3, 6.36, 16.75], [1.15, 0.42, 16.77], [4.47, 2.28, 17.28], [5.55, 8.26, 17.3], [2.28, 10.09, 17.76], [1.15, 4.15, 17.79], [5.59, 11.91, 18.24], [4.47, 5.97, 18.28], [6.69, 1.9, 18.76], [3.37, 3.72, 19.28], [4.47, 9.7, 19.3], [6.65, 5.53, 19.8], [3.4, 7.44, 20.3], [5.57, 3.27, 20.8], [6.67, 9.26, 20.82], [3.36, 11.07, 21.34], [5.57, 7.0, 21.82], [4.46, 1.06, 21.86], [2.25, 8.82, 22.31], [1.13, 2.88, 22.33], [4.49, 4.71, 22.8], [5.57, 10.69, 22.82], [6.67, 0.63, 23.33], [7.75, 6.61, 23.35], [4.47, 8.44, 23.82], [3.35, 2.5, 23.84], [7.79, 10.26, 24.29], [6.67, 4.32, 24.33], [2.24, 0.25, 24.81], [5.57, 2.07, 25.33], [6.67, 8.05, 25.35], [2.2, 3.88, 25.85], [5.59, 5.79, 26.35], [1.12, 1.57, 26.85], [2.09, 7.68, 27.07], [5.54, 9.45, 27.37], [1.13, 5.21, 27.74], [8.72, 11.45, 28.08], [4.38, 7.23, 28.33], [3.29, 1.3, 28.51], [6.69, 3.04, 28.7], [7.68, 9.25, 29.0], [4.38, 10.95, 29.18], [3.36, 4.92, 29.17], [6.29, 7.27, 30.29], [5.21, 1.43, 30.55], [3.26, 8.69, 30.41], [2.28, 2.83, 30.61], [6.32, 10.68, 31.11], [1.07, 0.24, 31.25], [1.98, 6.31, 30.92], [6.39, 4.15, 31.41], [2.46, 2.79, 42.8], [0.49, 2.12, 41.53], [2.46, 2.79, 39.97], [0.49, 2.13, 38.51], [2.45, 2.78, 37.03], [0.48, 2.13, 35.54], [2.48, 2.71, 34.07], [0.47, 2.12, 32.59], [3.7, 5.44, 42.8], [1.73, 4.77, 41.53], [3.69, 5.44, 39.97], [1.72, 4.77, 38.51], [3.71, 5.44, 37.03], [1.75, 4.78, 35.56], [3.78, 5.46, 34.04], [1.74, 4.68, 32.73], [6.4, 4.12, 42.8], [4.43, 3.45, 41.53], [6.4, 4.11, 39.97], [4.43, 3.45, 38.51], [6.4, 4.11, 37.03], [4.41, 3.44, 35.54], [6.35, 4.14, 34.17], [4.38, 3.44, 32.47], [4.93, 8.09, 42.8], [2.96, 7.42, 41.53], [4.93, 8.09, 39.97], [2.96, 7.42, 38.51], [4.93, 8.09, 37.03], [2.97, 7.42, 35.55], [5.0, 8.13, 34.09], [3.08, 7.53, 32.69], [7.63, 6.76, 42.8], [5.66, 6.1, 41.53], [7.63, 6.76, 39.97], [5.66, 6.1, 38.51], [7.64, 6.77, 37.03], [5.68, 6.11, 35.56], [7.67, 6.78, 34.04], [5.74, 6.16, 32.56], [6.16, 10.74, 42.8], [4.19, 10.07, 41.53], [6.16, 10.74, 39.97], [4.19, 10.07, 38.51], [6.15, 10.73, 37.03], [4.17, 10.06, 35.51], [6.11, 10.71, 34.08], [4.15, 10.1, 32.36], [2.22, 9.41, 42.8], [6.9, 8.75, 41.53], [2.22, 9.41, 39.97], [6.9, 8.75, 38.51], [2.22, 9.42, 37.03], [6.91, 8.75, 35.54], [2.16, 9.44, 34.02], [6.83, 8.73, 32.45], [5.17, 1.47, 42.8], [3.2, 0.8, 41.53], [5.17, 1.46, 39.97], [3.2, 0.8, 38.51], [5.17, 1.46, 37.03], [3.2, 0.79, 35.53], [5.13, 1.48, 34.01], [3.18, 0.74, 32.43], [1.23, 0.14, 42.8], [8.13, 11.4, 41.53], [1.23, 0.14, 39.97], [8.13, 11.4, 38.51], [1.23, 0.14, 37.02], [8.11, 11.41, 35.53], [1.25, 0.1, 34.12], [8.09, 11.43, 32.57]], "relaxed_positions_A": [[8.21, 8.72, 7.6], [7.84, 6.74, 9.02], [0.13, 0.54, 8.73], [3.32, 2.43, 9.26], [8.05, 10.23, 9.67], [6.7, 4.42, 9.69], [2.16, 0.4, 10.37], [3.42, 6.23, 10.24], [6.7, 8.08, 10.88], [5.54, 2.01, 10.56], [2.31, 3.92, 11.19], [3.44, 9.91, 11.28], [6.73, 11.68, 11.59], [5.63, 5.76, 11.77], [1.06, 1.73, 12.28], [2.29, 7.62, 12.29], [4.5, 3.55, 12.7], [1.19, 5.36, 13.23], [2.24, 11.36, 13.24], [4.46, 7.18, 13.75], [7.84, 9.09, 14.24], [3.38, 4.92, 14.75], [4.48, 10.91, 14.77], [5.58, 0.8, 15.29], [3.38, 8.65, 15.76], [2.26, 2.71, 15.81], [6.7, 10.47, 16.26], [5.58, 4.53, 16.28], [2.3, 6.36, 16.75], [1.15, 0.42, 16.77], [4.47, 2.28, 17.28], [5.55, 8.26, 17.3], [2.28, 10.09, 17.76], [1.15, 4.15, 17.79], [5.59, 11.91, 18.24], [4.47, 5.97, 18.28], [6.69, 1.9, 18.76], [3.37, 3.72, 19.28], [4.47, 9.7, 19.3], [6.65, 5.53, 19.8], [3.4, 7.44, 20.3], [5.57, 3.27, 20.8], [6.67, 9.26, 20.82], [3.36, 11.07, 21.34], [5.57, 7.0, 21.82], [4.46, 1.06, 21.86], [2.25, 8.82, 22.31], [1.13, 2.88, 22.33], [4.49, 4.71, 22.8], [5.57, 10.69, 22.82], [6.67, 0.63, 23.33], [7.75, 6.61, 23.35], [4.47, 8.44, 23.82], [3.35, 2.5, 23.84], [7.79, 10.26, 24.29], [6.67, 4.32, 24.33], [2.24, 0.25, 24.81], [5.57, 2.07, 25.33], [6.67, 8.05, 25.35], [2.2, 3.88, 25.85], [5.59, 5.79, 26.35], [1.13, 1.57, 26.87], [2.09, 7.68, 27.02], [5.51, 9.46, 27.34], [1.12, 5.23, 27.77], [8.73, 11.44, 28.06], [4.36, 7.21, 28.31], [3.29, 1.28, 28.51], [6.66, 3.04, 28.7], [7.67, 9.22, 28.93], [4.39, 10.93, 29.21], [3.33, 4.92, 29.2], [6.32, 7.18, 30.16], [5.23, 1.38, 30.55], [3.25, 8.66, 30.38], [2.22, 2.79, 30.56], [6.35, 10.63, 31.13], [1.09, 0.24, 31.26], [1.98, 6.32, 30.97], [6.4, 4.16, 31.44], [2.49, 2.79, 42.85], [0.52, 2.13, 41.58], [2.49, 2.79, 40.02], [0.52, 2.13, 38.57], [2.47, 2.78, 37.08], [0.49, 2.13, 35.57], [2.51, 2.67, 34.1], [0.49, 2.12, 32.62], [3.72, 5.44, 42.85], [1.75, 4.77, 41.58], [3.72, 5.44, 40.02], [1.75, 4.78, 38.57], [3.74, 5.44, 37.08], [1.78, 4.78, 35.58], [3.81, 5.49, 34.07], [1.78, 4.65, 32.77], [6.43, 4.12, 42.85], [4.46, 3.45, 41.58], [6.43, 4.11, 40.02], [4.46, 3.45, 38.57], [6.43, 4.11, 37.07], [4.42, 3.44, 35.58], [6.35, 4.13, 34.19], [4.35, 3.47, 32.48], [4.95, 8.09, 42.85], [2.98, 7.42, 41.58], [4.95, 8.09, 40.02], [2.98, 7.42, 38.57], [4.96, 8.09, 37.08], [3.0, 7.43, 35.59], [5.03, 8.13, 34.15], [3.12, 7.57, 32.73], [7.66, 6.77, 42.85], [5.69, 6.1, 41.58], [7.66, 6.76, 40.02], [5.69, 6.1, 38.57], [7.67, 6.76, 37.08], [5.72, 6.11, 35.59], [7.72, 6.77, 34.09], [5.8, 6.18, 32.61], [6.19, 10.74, 42.85], [4.22, 10.07, 41.58], [6.19, 10.74, 40.02], [4.22, 10.07, 38.57], [6.18, 10.73, 37.07], [4.2, 10.06, 35.57], [6.13, 10.7, 34.11], [4.17, 10.08, 32.38], [2.25, 9.41, 42.85], [6.92, 8.75, 41.58], [2.25, 9.41, 40.02], [6.92, 8.75, 38.57], [2.24, 9.42, 37.08], [6.94, 8.75, 35.59], [2.18, 9.45, 34.08], [6.88, 8.67, 32.5], [5.2, 1.47, 42.85], [3.23, 0.8, 41.58], [5.19, 1.46, 40.02], [3.22, 0.8, 38.57], [5.19, 1.47, 37.08], [3.24, 0.79, 35.58], [5.13, 1.5, 34.02], [3.19, 0.72, 32.44], [1.26, 0.14, 42.85], [8.16, 11.4, 41.58], [1.26, 0.14, 40.02], [8.15, 11.4, 38.57], [1.25, 0.14, 37.07], [8.13, 11.43, 35.57], [1.27, 0.09, 34.15], [8.1, 11.43, 32.61]], "largest_force_eV_per_A": 0.051}, "notes_on_the_results": {"warnings": ["The Fermi level has reached r²SCAN's own conduction band, whose carriers hold it back, so the barriers are less sure. The edges are read just behind the relaxed atoms.", "The joined cell has rearranged, moving an atom of Se in Sc₂Se₃ by 1.7 Å, and another search could end elsewhere."]}, "run_times": ["structure search with the learned potential PET-MAD and D3 (152 atoms): 264 s on 16 vCPUs (AMD EPYC).", "r²SCAN+rVV10 potentials and edges of a bulk crystal in our DFT code (20 atoms): 9 s on 16 vCPUs (AMD EPYC).", "HSE06 band edges of a bulk crystal in our DFT code (20 atoms): 35 s on 60 vCPUs (AMD EPYC).", "r²SCAN+rVV10 relaxation of a slab in our DFT code, 3 runs (72 to 152 atoms): 103 to 564 s each on 16 vCPUs (AMD EPYC).", "r²SCAN+rVV10 single point of a slab in our DFT code (152 atoms): 354 s on 60 vCPUs (Intel Xeon).", "r²SCAN+rVV10 single point of a slab in our DFT code, 2 runs (72 to 80 atoms): 154 to 156 s each on 16 vCPUs (AMD EPYC, Intel Xeon)."]}